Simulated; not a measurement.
{"series": "Wet etching by HF₂⁻, with 3 further water molecules: Si(OH)₃ bound to a dopant", "what_changes": "the group that leaves", "about": "These values are gathered from the members' own records, and the series may have further members that aren't given here. A pair of members is compared in the methods that have both. The methods disagree on it if two put it in opposite orders, each by more than any stated margin, and it's otherwise too close to tell if one is within that margin. Signs are counted likewise. A percentage is null where the mean size is within the margin. Agreement between methods doesn't show that they're right.", "quantities": [{"quantity": "the free-energy barrier at 25 °C, in kJ/mol, as the largest rise from the separate reactants, their complex or an intermediate", "methods_and_checks": ["Each cluster is a free molecule, whose name gives the bond that breaks after a dash, or as atoms 1 and 2 of its SMILES, and one step's rate isn't a film's etch rate. The functionals' values are def2-TZVPD single points by PySCF 2.15.1, in SMD water unless another continuum is named, on B3LYP-D4's structures, which a learned potential proposed, and with B3LYP-D4's vibrations. Any CCSD(T) is Psi4 1.11's DLPNO, with MP2's correction to the basis limit and ωB97M-V's solvation. The separate reactants are the cluster alone, and the etchant with its waters, each at 1 mol/L but for water, which is pure. Every method's barrier is along the path whose top is the lowest found by ωB97M-V, though it may start from a minimum beside that path, and every method's highest free energy is on that same path, which needn't be the lowest by the other methods. These calculations missed their check against measurements. ωB97M-V's barriers are 13 kJ/mol (17%) off on average for molecules in water, and order 49 of 53 clearly different pairs rightly, but its differences are about as far off as the measured ones are large. Against films' etch rates it's 27 kJ/mol (30%) off for Si, Ge and their compounds, and 44 (54%) too low for metals' oxides. It orders only 24 of 35 clear pairs of films rightly, and wrongly makes nitride faster than silica in dilute HF, and Ge slower than Si in H₂O₂."], "members": [{"member": "Si(OH)₃–SiH₃", "note": "Associative.", "ωB97M-V": 56.5, "PBE0-D3(BJ)": 57.8, "r²SCAN-D4": 54.4, "LC-ωPBE-D3(BJ)": 79.4, "CCSD(T)": 67.9, "ωB97M-V in C-PCM": 53.1}, {"member": "Si(OH)₃–BH₃⁻", "note": "Direct. Its record lists a doubt.", "ωB97M-V": 116.1, "PBE0-D3(BJ)": 103.1, "r²SCAN-D4": 85.7, "LC-ωPBE-D3(BJ)": 113.8, "CCSD(T)": 123.4, "ωB97M-V in C-PCM": 117.6}, {"member": "Si(OH)₃–PH₂", "note": "Associative.", "ωB97M-V": 55.4, "PBE0-D3(BJ)": 59.1, "r²SCAN-D4": 53.4, "LC-ωPBE-D3(BJ)": 64.8, "CCSD(T)": 60.4, "ωB97M-V in C-PCM": 49.1}, {"member": "Si(OH)₃–AsH₂", "note": "Associative.", "ωB97M-V": 68.0, "PBE0-D3(BJ)": 71.2, "r²SCAN-D4": 65.7, "LC-ωPBE-D3(BJ)": 72.4, "ωB97M-V in C-PCM": 66.3}, {"member": "Si(OH)₃–SbH₂", "note": "Associative.", "ωB97M-V": 63.0, "PBE0-D3(BJ)": 63.8, "r²SCAN-D4": 55.6, "LC-ωPBE-D3(BJ)": 67.4, "ωB97M-V in C-PCM": 55.2}], "agreement": {"margin": 4.0, "all methods": {"on_each_member's_sign": {"agree": 5, "disagree": 0}, "on_each_pair's_order": {"agree": 6, "disagree": 2, "too_close_to_tell": 2}}, "PBE0-D3(BJ) against ωB97M-V": {"on_each_member's_sign": {"agree": 5, "disagree": 0}, "on_each_pair's_order": {"agree": 9, "disagree": 0, "too_close_to_tell": 1}, "mean_difference": -0.8, "mean_absolute_difference_as_percent_of_the_mean_size": 6.1, "mean_absolute_difference_in_changes_between_members_as_percent_of_their_mean_size": 26.9}, "r²SCAN-D4 against ωB97M-V": {"on_each_member's_sign": {"agree": 5, "disagree": 0}, "on_each_pair's_order": {"agree": 7, "disagree": 0, "too_close_to_tell": 3}, "mean_difference": -8.84, "mean_absolute_difference_as_percent_of_the_mean_size": 12.3, "mean_absolute_difference_in_changes_between_members_as_percent_of_their_mean_size": 46.7}, "LC-ωPBE-D3(BJ) against ωB97M-V": {"on_each_member's_sign": {"agree": 5, "disagree": 0}, "on_each_pair's_order": {"agree": 6, "disagree": 2, "too_close_to_tell": 2}, "mean_difference": 7.76, "mean_absolute_difference_as_percent_of_the_mean_size": 12.1, "mean_absolute_difference_in_changes_between_members_as_percent_of_their_mean_size": 41.7}, "ωB97M-V in C-PCM against ωB97M-V": {"on_each_member's_sign": {"agree": 5, "disagree": 0}, "on_each_pair's_order": {"agree": 8, "disagree": 0, "too_close_to_tell": 2}, "mean_difference": -3.54, "mean_absolute_difference_as_percent_of_the_mean_size": 5.8, "mean_absolute_difference_in_changes_between_members_as_percent_of_their_mean_size": 17.5}, "CCSD(T) against ωB97M-V": {"on_each_member's_sign": {"agree": 3, "disagree": 0}, "on_each_pair's_order": {"agree": 2, "disagree": 0, "too_close_to_tell": 1}, "mean_difference": 7.9, "mean_absolute_difference_as_percent_of_the_mean_size": 10.4, "mean_absolute_difference_in_changes_between_members_as_percent_of_their_mean_size": 10.5}}}, {"quantity": "the path's highest free energy above the separate reactants at 25 °C, in kJ/mol", "methods_and_checks": ["Each cluster is a free molecule, whose name gives the bond that breaks after a dash, or as atoms 1 and 2 of its SMILES, and one step's rate isn't a film's etch rate. The functionals' values are def2-TZVPD single points by PySCF 2.15.1, in SMD water unless another continuum is named, on B3LYP-D4's structures, which a learned potential proposed, and with B3LYP-D4's vibrations. Any CCSD(T) is Psi4 1.11's DLPNO, with MP2's correction to the basis limit and ωB97M-V's solvation. The separate reactants are the cluster alone, and the etchant with its waters, each at 1 mol/L but for water, which is pure. Every method's barrier is along the path whose top is the lowest found by ωB97M-V, though it may start from a minimum beside that path, and every method's highest free energy is on that same path, which needn't be the lowest by the other methods. These calculations missed their check against measurements. ωB97M-V's barriers are 13 kJ/mol (17%) off on average for molecules in water, and order 49 of 53 clearly different pairs rightly, but its differences are about as far off as the measured ones are large. Against films' etch rates it's 27 kJ/mol (30%) off for Si, Ge and their compounds, and 44 (54%) too low for metals' oxides. It orders only 24 of 35 clear pairs of films rightly, and wrongly makes nitride faster than silica in dilute HF, and Ge slower than Si in H₂O₂."], "members": [{"member": "Si(OH)₃–SiH₃", "ωB97M-V": 56.5, "PBE0-D3(BJ)": 57.8, "r²SCAN-D4": 54.4, "LC-ωPBE-D3(BJ)": 79.4, "CCSD(T)": 67.9, "ωB97M-V in C-PCM": 53.1}, {"member": "Si(OH)₃–BH₃⁻", "ωB97M-V": 116.1, "PBE0-D3(BJ)": 103.1, "r²SCAN-D4": 85.7, "LC-ωPBE-D3(BJ)": 113.8, "CCSD(T)": 123.4, "ωB97M-V in C-PCM": 117.6}, {"member": "Si(OH)₃–PH₂", "ωB97M-V": 55.4, "PBE0-D3(BJ)": 59.1, "r²SCAN-D4": 53.4, "LC-ωPBE-D3(BJ)": 64.8, "CCSD(T)": 60.4, "ωB97M-V in C-PCM": 49.1}, {"member": "Si(OH)₃–AsH₂", "ωB97M-V": 68.0, "PBE0-D3(BJ)": 71.2, "r²SCAN-D4": 65.7, "LC-ωPBE-D3(BJ)": 72.4, "ωB97M-V in C-PCM": 66.3}, {"member": "Si(OH)₃–SbH₂", "ωB97M-V": 63.0, "PBE0-D3(BJ)": 63.8, "r²SCAN-D4": 55.6, "LC-ωPBE-D3(BJ)": 67.4, "ωB97M-V in C-PCM": 55.2}], "agreement": {"margin": 4.0, "all methods": {"on_each_member's_sign": {"agree": 5, "disagree": 0}, "on_each_pair's_order": {"agree": 6, "disagree": 2, "too_close_to_tell": 2}}, "PBE0-D3(BJ) against ωB97M-V": {"on_each_member's_sign": {"agree": 5, "disagree": 0}, "on_each_pair's_order": {"agree": 9, "disagree": 0, "too_close_to_tell": 1}, "mean_difference": -0.8, "mean_absolute_difference_as_percent_of_the_mean_size": 6.1, "mean_absolute_difference_in_changes_between_members_as_percent_of_their_mean_size": 26.9}, "r²SCAN-D4 against ωB97M-V": {"on_each_member's_sign": {"agree": 5, "disagree": 0}, "on_each_pair's_order": {"agree": 7, "disagree": 0, "too_close_to_tell": 3}, "mean_difference": -8.84, "mean_absolute_difference_as_percent_of_the_mean_size": 12.3, "mean_absolute_difference_in_changes_between_members_as_percent_of_their_mean_size": 46.7}, "LC-ωPBE-D3(BJ) against ωB97M-V": {"on_each_member's_sign": {"agree": 5, "disagree": 0}, "on_each_pair's_order": {"agree": 6, "disagree": 2, "too_close_to_tell": 2}, "mean_difference": 7.76, "mean_absolute_difference_as_percent_of_the_mean_size": 12.1, "mean_absolute_difference_in_changes_between_members_as_percent_of_their_mean_size": 41.7}, "ωB97M-V in C-PCM against ωB97M-V": {"on_each_member's_sign": {"agree": 5, "disagree": 0}, "on_each_pair's_order": {"agree": 8, "disagree": 0, "too_close_to_tell": 2}, "mean_difference": -3.54, "mean_absolute_difference_as_percent_of_the_mean_size": 5.8, "mean_absolute_difference_in_changes_between_members_as_percent_of_their_mean_size": 17.5}, "CCSD(T) against ωB97M-V": {"on_each_member's_sign": {"agree": 3, "disagree": 0}, "on_each_pair's_order": {"agree": 2, "disagree": 0, "too_close_to_tell": 1}, "mean_difference": 7.9, "mean_absolute_difference_as_percent_of_the_mean_size": 10.4, "mean_absolute_difference_in_changes_between_members_as_percent_of_their_mean_size": 10.5}}}]}